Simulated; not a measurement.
{"formula": "TiPd5Cu2", "space_group": "I4/mmm", "property": "Bader charges", "method": {"name": "r²SCAN, with Bader's analysis of the density", "program": "our DFT code", "known_error": "In our tests on over 100 crystals, our DFT code's and VASP's mean charges of an element differed by 0.01 e in the median, and by about 0.3 e at most, in perchlorates, where our DFT code's match a calculation with all the electrons."}, "notes": ["A Bader charge is not an oxidation state: in a salt it's usually smaller, and in an alloy it also counts how the atoms share the space.", "Our own script averages the atoms' charges, and gives any maximum of the density on a bond between two like atoms of a non-metal or metalloid to those atoms.", "Electrons between the atoms, as in an electride, count as an atom's unless the density has a maximum there."], "structure": {"cell": {"a": 3.971, "c": 14.224}, "sites": [["Ti", "2a", 0, 0, 0], ["Pd", "2b", 0, 0, 0.5], ["Pd", "8g", 0, 0.5, 0.1308], ["Cu", "4e", 0, 0, 0.2506]], "relaxed_in": "r²SCAN", "starting_structure": "a guess, made by putting other elements into a known structure and scaling its cell"}, "values": {"mean_charges_e": {"Ti": 1.6, "Pd": -0.4, "Cu": 0.21}, "mean_basin_volumes_Å3": {"Ti": 9.5, "Pd": 16.1, "Cu": 11.2}}, "ground_state": {"method": "r²SCAN", "program": "our DFT code", "energy_above_hull_meV_per_atom": 0, "magnetic_order": "none"}, "run_times": {"this_property": ["Our DFT code, r²SCAN single point with Bader charges (8 atoms, 800 k-points): 33 s on 4 vCPUs (Intel Xeon)."]}}